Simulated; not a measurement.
{"formula": "YCm3(PO4)4", "space_group": "Cm", "property": "magnetic ordering temperature, exchange couplings and magnons", "method": {"name": "r²SCAN fit to collinear orders' energies, with a classical Monte Carlo", "program": "The DFT code and UppASD 6.0.2", "known_error": "Our tests had too few crystals with such spins to give its error."}, "notes": ["These values belong to the calculated collinear order, which may well not be the real one, and another order would have others.", "The couplings are from the energies of collinear orders, with the relaxed crystal held. 24 runs were made, in cells of up to 48 atoms. The k-meshes have 16 to 32 points.", "The Curie–Weiss temperature is much rougher than an ordering temperature, and can have the wrong sign where couplings compete.", "With the same couplings, quantum spins S would have mean-field and Curie–Weiss temperatures (S + 1)/S times as large as these classical ones.", "An element's sites are numbered as they come in the structure.", "The remaining notes are on the crystal's structure and ground state.", "Nearly all the compounds of Cm from which the hull is built are copies of like elements' compounds, so a missing competing phase is likelier than usual.", "The gap in r²SCAN is typically 20 to 30% too narrow, by our tests.", "With spin–orbit coupling a gap in r²SCAN is usually too narrow, so it needn't be nearer the real one than the gap without.", "r²SCAN can choose the wrong magnetic order, or give one to a crystal that really has none."], "caution": "The crystal's structure or ground state is in some doubt; see the notes after the results.", "values": {"curie_temperature_K": null}, "structure": {"cell": {"a": 9.352, "b": 7.038, "c": 9.352, "beta": 97.6}, "sites": [["Y", "2a", 0, 0, 0.0004], ["Cm", "2a", 0.1256, 0, 0.6262], ["Cm", "2a", 0.5001, 0, 0.4998], ["Cm", "2a", 0.6244, 0, 0.1237], ["P", "2a", 0.2465, 0, 0.2473], ["P", "2a", 0.3735, 0, 0.8778], ["P", "2a", 0.7535, 0, 0.7527], ["P", "2a", 0.8764, 0, 0.3721], ["O", "2a", 0.2098, 0, 0.8878], ["O", "2a", 0.2384, 0, 0.411], ["O", "2a", 0.3835, 0, 0.7142], ["O", "2a", 0.4099, 0, 0.2387], ["O", "2a", 0.713, 0, 0.3821], ["O", "2a", 0.7464, 0, 0.9165], ["O", "2a", 0.8864, 0, 0.2087], ["O", "2a", 0.9176, 0, 0.7463], ["O", "4b", 0.1677, 0.1706, 0.1689], ["O", "4b", 0.1763, 0.3281, 0.675], ["O", "4b", 0.4508, 0.1743, 0.9532], ["O", "4b", 0.4525, 0.3274, 0.4503]], "relaxed_in": "r²SCAN", "starting_structure": "a guess, made by putting other elements into another crystal's structure, with its cell estimated from like compounds, by learned potentials and a fit to DFT's volumes"}, "ground_state": {"method": "r²SCAN", "program": "dft", "energy_above_hull_meV_per_atom": 11, "magnetic_order": "ferrimagnetic", "kind_of_order_is_decided_in_this_method": false}, "notes_on_the_results": {"notes": ["Because of the f moments of Cm, none of the figures below is given as a value.", "They are fitted to E = −Σ J e·e over pairs of unit vectors, so a positive J favours parallel spins. There are 16 couplings, out to 7.0 Å, which take in those of longer bonds. The fit has no separate term for 2 bonds within that reach, the shortest at 7.04 Å, so their couplings are either missing or taken in by others. The fit misses the energies by 0.00 meV per spin, where those energies span 8.3 meV per spin. The spins are Cm1 7.0, Cm2 7.0 and Cm3 7.0 μB, by the orders' net moments. Spin–orbit coupling is left out, and the functional describes the f moments of Cm badly, so what follows may be far from the truth.", "The chief couplings in meV, each with the first atom's number of such neighbours and how their spins lie: Cm1–Cm2 −3.08 (1 at 3.84 Å, opposed), −2.99 (2 at 3.84 Å, opposed), −0.11 (1 at 5.81 Å, opposed); Cm2–Cm3 −2.99 (1 at 3.85 Å, opposed), −0.11 (1 at 5.80 Å, opposed), −0.11 (2 at 5.82 Å, opposed); Cm1–Cm3 −0.01 (2 at 5.83 Å, parallel), −0.01 (2 at 5.87 Å, parallel), −0.02 (1 at 6.14 Å, parallel), −0.04 (1 at 6.18 Å, parallel), −0.03 (1 at 7.03 Å, parallel); Cm1–Cm1 −0.01 (4 at 5.85 Å, parallel), −0.01 (2 at 7.04 Å, parallel); Cm2–Cm2 −0.01 (4 at 5.85 Å, parallel), −0.03 (2 at 7.04 Å, parallel); Cm3–Cm3 −0.01 (4 at 5.85 Å, parallel).", "All of one atom's couplings add up to: Cm1 +8.98, Cm2 +12.4, Cm3 +3.15 meV. In such a sum each counts as positive where it favours this order. In the model, parallel spins lie 8.3 meV per spin above this order, with the structure held.", "In the model this order is stable against every small turn, so no spiral, canting or other order lies lower.", "In a classical Monte Carlo (UppASD) it orders at 15 K, against 37 K in mean field. The Curie–Weiss temperature is −33 K for these classical spins. In a ferrimagnet the Curie–Weiss temperature describes only the susceptibility far above the transition, and says little about the transition itself.", "Magnons, by UppASD's linear spin-wave theory without anisotropy: their band is 3.4 meV wide, and the stiffness D of ħω = Dq² is 6.6 meV Å², the geometric mean of three principal values that run from 0.97 to 21. That is an exchange stiffness A of 0.06 pJ/m.", "The remaining notes are on the crystal's structure and ground state.", "The magnetic order is undecided, since the lowest states are too close to rank with confidence."]}, "run_times": {"this_property": ["r²SCAN single point, 4 runs (24 atoms, 32 k-points, spin-polarised): 2.1 to 2.3 min each on 4 vCPUs (Intel Xeon), summing to 8.7 min.", "r²SCAN single point, 20 runs (48 atoms, 16 k-points, spin-polarised): 29 s to 1.8 min each on 16 vCPUs, summing to 20 min.", "UppASD, classical Heisenberg Monte Carlo temperature scan with the model's ground state and spin waves (3 spins and 23 couplings per cell, supercells of some thousands of spins): 34 s on 16 vCPUs (AMD EPYC).", "Together these used 6.2 vCPU-hours."]}}